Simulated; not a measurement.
{"formula": "LiCa2ReN4", "space_group": "P2_1/m", "property": "effective masses", "method": {"name": "r²SCAN without spin–orbit coupling or phonons, as the bare bands' conductivity masses, averaged over each edge's carriers at 300 K", "program": "The DFT code and BoltzTraP2 26.3.1", "known_error": "In our tests against HSE06 with spin–orbit coupling, r²SCAN's mean masses were 8% off for the electrons of 12 semiconductors and 13% off for the holes of nine, which were mostly too light."}, "notes": ["A carrier's mass is the harmonic mean over directions.", "The distance to the next band is the least at one k-point, among the states within 0.1 eV of the edge.", "Coordinates of k are in the reciprocal axes of the conventional cell.", "The remaining notes are on the crystal's structure and ground state.", "The gap in r²SCAN is typically 20 to 30% too narrow, by our tests."], "structure": {"cell": {"a": 5.861, "b": 5.747, "c": 6.56, "beta": 106.26}, "sites": [["Li", "2e", 0.21, 0.25, 0.3094], ["Ca", "2e", 0.7308, 0.25, 0.4325], ["Ca", "2e", 0.7743, 0.25, 0.9477], ["Re", "2e", 0.2331, 0.25, 0.8039], ["N", "2e", 0.4083, 0.25, 0.0785], ["N", "2e", 0.4267, 0.25, 0.6289], ["N", "4f", 0.0327, 0.0033, 0.7521]], "relaxed_in": "r²SCAN", "starting_structure": "a guess, made by putting other elements into another crystal's structure, and relaxing or resizing it with learned potentials"}, "values": {"electron_mass_mₑ": 0.94, "electron_masses_by_direction_mₑ": {"at 11° from c": 0.69, "along b": 0.77, "at 11° from the normal to the bc plane": 2.2}, "electron_density_of_states_mass_mₑ": 1.1, "effective_density_of_conduction_states_at_300_K_per_cm3": 2.7e+19, "conduction_bottom_at": "Γ", "distance_to_the_next_conduction_band_eV": 0.86, "hole_mass_mₑ": 1.5, "hole_masses_by_direction_mₑ": {"along b": 0.72, "at 5° from the normal to the ab plane": 3.2, "at 5° from a": 4.0}, "hole_density_of_states_mass_mₑ": 3.1, "effective_density_of_valence_states_at_300_K_per_cm3": 1.3e+20, "valence_top_at": "near k = (0.53, 0, −0.24)", "distance_to_the_next_valence_band_eV": 0.31}, "ground_state": {"method": "r²SCAN", "program": "dft", "energy_above_hull_meV_per_atom": 0, "magnetic_order": "none"}, "run_times": {"this_property": ["r²SCAN single point with band energies, 5 runs (16 atoms, 40 k-points): from 6 s (bands at 289 k-points) to 13 s (bands at 320 k-points) on 16 vCPUs, summing to 44 s.", "r²SCAN single point with band energies (16 atoms, 40 k-points, bands at 1 k-point): 10 s on 4 vCPUs (Intel Xeon).", "BoltzTraP2, band interpolation and Boltzmann transport (16 atoms, 3 bands, 590 irreducible k-points): 5 s on 4 vCPUs (AMD EPYC).", "Together these used 13 vCPU-minutes."]}}